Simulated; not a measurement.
{"formula": "ScPd3Ga2", "space_group": "P6_3/mmc", "property": "Bader charges", "method": {"name": "r²SCAN, with Bader's analysis of the density", "program": "our DFT code", "known_error": "In our tests on over 100 crystals, our DFT code's and VASP's mean charges of an element differed by 0.01 e in the median, and by about 0.3 e at most, in perchlorates, where our DFT code's match a calculation with all the electrons."}, "notes": ["Sites are numbered by element in the order of the structure's list, and are given only where an element's atoms differ by 0.05 e or more.", "A Bader charge is not an oxidation state: in a salt it's usually smaller, and in an alloy it also counts how the atoms share the space.", "Our own script averages the atoms' charges, and gives any maximum of the density on a bond between two like atoms of a non-metal or metalloid to those atoms.", "Electrons between the atoms, as in an electride, count as an atom's unless the density has a maximum there."], "caution": "The crystal's structure or ground state is in some doubt; see the notes after the results.", "structure": {"cell": {"a": 4.318, "c": 11.821}, "sites": [["Sc", "2b", 0, 0, 0.25], ["Pd", "2a", 0, 0, 0], ["Pd", "4f", "1/3", "2/3", 0.1293], ["Ga", "4f", "1/3", "2/3", 0.5909]], "relaxed_in": "r²SCAN", "starting_structure": "a guess, made by putting other elements into another crystal's structure, and relaxing or resizing it with learned potentials"}, "values": {"mean_charges_e": {"Sc": 1.7, "Pd": -0.81, "Ga": 0.36}, "charges_of_unlike_sites_e": {"Pd1": -0.55, "Pd2": -0.94}, "mean_basin_volumes_Å3": {"Sc": 10.8, "Pd": 18.8, "Ga": 14.1}}, "ground_state": {"method": "r²SCAN", "program": "our DFT code", "energy_above_hull_meV_per_atom": 0, "magnetic_order": "none"}, "notes_on_the_results": {"notes": ["The remaining notes are on the crystal's structure and ground state.", "Learned potentials relaxed some other structures of this formula and put them higher, and DFT didn't calculate them, so one may still be lower."]}, "run_times": {"this_property": ["Our DFT code, r²SCAN single point with Bader charges (12 atoms, 720 k-points): 62 s on 4 vCPUs (Intel Xeon)."]}}